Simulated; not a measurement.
{"series": "Selective deposition: Ru(PhEt)(Et-chd) [(1-ethyl-1,4-cyclohexadiene)(ethylbenzene)ruthenium] on a layer of Si(nPr)(OMe)₃ [trimethoxy(propyl)silane] on each surface", "what_changes": "the surface", "about": "These values are gathered from the members' own records, and the series may have further members that aren't given here. A pair of members is compared in the methods that have both. The methods disagree on it if two put it in opposite orders, each by more than any stated margin, and it's otherwise too close to tell if one is within that margin. Signs are counted likewise. A percentage is null where the mean size is within the margin. Agreement between methods doesn't show that they're right.", "quantities": [{"quantity": "the whole precursor's adsorption energy on the full layer, in eV", "methods_and_checks": ["Plane-wave PAW DFT on slabs in the DFT code. Learned potentials proposed the structures, r²SCAN+rVV10 converged them, and any other method is a single point on those. Energies have no zero-point terms. Each member has the fastest of its searched reactions, by transition-state theory at 250 °C and 10 Pa, so the sort can change along the series. A product can fall back until its by-product leaves, or until a further step uses it up, which is assumed to take a second. An H atom that splits off an arriving molecule on a metal is assumed not to return. The layer is one packing in a small periodic cell, on an ideal slab, and a missing molecule repeats in every cell. A real layer has a range of gaps, and boundaries and dirt, and can spread aside to make room. A co-reactant can also change it, as by hydrolysing a silane's remaining ligands. So these numbers don't say whether a real film grows. No barrier in a layer has been checked against a measurement. Forty cases on layers were searched again, from another seed and with twice the effort. In r²SCAN+rVV10, 76 bound states moved by 0.06 eV on average (5% of the binding), and three were lower by 0.2 to 0.9 eV. 126 reactions' tops moved by 0.15 eV (13% of their mean distance from the gas's level): 12 were lower by 0.2 to 1.3 eV, and 14 higher by 0.2 to 1.0. So the fastest rate at 250 °C moved over a hundredfold on 17 of 75 faces. Both searches share their potentials and their rules for sites, and can miss the same path. These are calculated steps on ideal slabs, and no forecast of whether or where a film grows, even where the methods agree. A rule that we built on such steps called 22 of 50 published cases of selective deposition rightly (44%), where always saying “no selectivity” gets 25."], "members": [{"member": "amorphous SiO₂ with 4.1 OH per nm²", "r²SCAN+rVV10": -0.72, "rev-vdW-DF2": -0.64, "optB88-vdW": -0.95, "HSE06-D3(BJ)": -0.71}, {"member": "bare Ru(0001)", "r²SCAN+rVV10": -0.86, "rev-vdW-DF2": -0.73, "optB88-vdW": -1.06}, {"member": "bare TiN(100)", "r²SCAN+rVV10": -0.69, "rev-vdW-DF2": -0.6, "optB88-vdW": -0.89}], "agreement": {"margin": 0.1, "all methods": {"on_each_member's_sign": {"agree": 3, "disagree": 0}, "on_each_pair's_order": {"agree": 1, "disagree": 0, "too_close_to_tell": 2}}, "rev-vdW-DF2 against r²SCAN+rVV10": {"on_each_member's_sign": {"agree": 3, "disagree": 0}, "on_each_pair's_order": {"agree": 1, "disagree": 0, "too_close_to_tell": 2}, "mean_difference": 0.1, "mean_absolute_difference_as_percent_of_the_mean_size": 13.2, "mean_absolute_difference_in_changes_between_members_as_percent_of_their_mean_size": 29.4}, "optB88-vdW against r²SCAN+rVV10": {"on_each_member's_sign": {"agree": 3, "disagree": 0}, "on_each_pair's_order": {"agree": 2, "disagree": 0, "too_close_to_tell": 1}, "mean_difference": -0.21, "mean_absolute_difference_as_percent_of_the_mean_size": 27.8, "mean_absolute_difference_in_changes_between_members_as_percent_of_their_mean_size": 17.6}}}, {"quantity": "the energy of the fastest reaction's top on the full layer, from the reactants, in eV", "methods_and_checks": ["Plane-wave PAW DFT on slabs in the DFT code. Learned potentials proposed the structures, r²SCAN+rVV10 converged them, and any other method is a single point on those. Energies have no zero-point terms. Each member has the fastest of its searched reactions, by transition-state theory at 250 °C and 10 Pa, so the sort can change along the series. A product can fall back until its by-product leaves, or until a further step uses it up, which is assumed to take a second. An H atom that splits off an arriving molecule on a metal is assumed not to return. The layer is one packing in a small periodic cell, on an ideal slab, and a missing molecule repeats in every cell. A real layer has a range of gaps, and boundaries and dirt, and can spread aside to make room. A co-reactant can also change it, as by hydrolysing a silane's remaining ligands. So these numbers don't say whether a real film grows. No barrier in a layer has been checked against a measurement. Forty cases on layers were searched again, from another seed and with twice the effort. In r²SCAN+rVV10, 76 bound states moved by 0.06 eV on average (5% of the binding), and three were lower by 0.2 to 0.9 eV. 126 reactions' tops moved by 0.15 eV (13% of their mean distance from the gas's level): 12 were lower by 0.2 to 1.3 eV, and 14 higher by 0.2 to 1.0. So the fastest rate at 250 °C moved over a hundredfold on 17 of 75 faces. Both searches share their potentials and their rules for sites, and can miss the same path. These are calculated steps on ideal slabs, and no forecast of whether or where a film grows, even where the methods agree. A rule that we built on such steps called 22 of 50 published cases of selective deposition rightly (44%), where always saying “no selectivity” gets 25."], "members": [{"member": "amorphous SiO₂ with 4.1 OH per nm²", "note": "[C₅H₁₃O₂Si]* + Ru(PhEt)(Et-chd) → [C₅H₁₃O₂Si]Ru(PhEt)* + Et-chd, where the inhibitor's group is in square brackets. Its top is a constrained structure, and no saddle. The path was still rising at its top, so the true one may be higher, unless that rise was only the springs' strain.", "r²SCAN+rVV10": 2.3, "rev-vdW-DF2": 2.42, "optB88-vdW": 1.94, "HSE06-D3(BJ)": 2.33}, {"member": "bare Ru(0001)", "note": "[C₆H₁₅O₃Si]* + Ru(PhEt)(Et-chd) → [C₆H₁₅O₃Si]Ru(PhEt)* + Et-chd, where the inhibitor's group is in square brackets. Its top is a constrained structure, and no saddle. Its products apart lie higher still.", "r²SCAN+rVV10": 1.7, "rev-vdW-DF2": 1.89, "optB88-vdW": 1.37}, {"member": "bare TiN(100)", "note": "[CH₃O]* + Ru(PhEt)(Et-chd) → [CH₃O]Ru(PhEt)* + Et-chd, where the inhibitor's group is in square brackets. Its top is a constrained structure, and no saddle.", "r²SCAN+rVV10": 1.72, "rev-vdW-DF2": 1.97, "optB88-vdW": 1.54}], "agreement": {"margin": 0.1, "all methods": {"on_each_member's_sign": {"agree": 3, "disagree": 0}, "on_each_pair's_order": {"agree": 2, "disagree": 0, "too_close_to_tell": 1}}, "rev-vdW-DF2 against r²SCAN+rVV10": {"on_each_member's_sign": {"agree": 3, "disagree": 0}, "on_each_pair's_order": {"agree": 2, "disagree": 0, "too_close_to_tell": 1}, "mean_difference": 0.187, "mean_absolute_difference_as_percent_of_the_mean_size": 9.8, "mean_absolute_difference_in_changes_between_members_as_percent_of_their_mean_size": 21.7}, "optB88-vdW against r²SCAN+rVV10": {"on_each_member's_sign": {"agree": 3, "disagree": 0}, "on_each_pair's_order": {"agree": 2, "disagree": 0, "too_close_to_tell": 1}, "mean_difference": -0.29, "mean_absolute_difference_as_percent_of_the_mean_size": 15.2, "mean_absolute_difference_in_changes_between_members_as_percent_of_their_mean_size": 30.0}}}, {"quantity": "the whole precursor's adsorption energy on the layer with one molecule missing, in eV", "methods_and_checks": ["Plane-wave PAW DFT on slabs in the DFT code. Learned potentials proposed the structures, r²SCAN+rVV10 converged them, and any other method is a single point on those. Energies have no zero-point terms. Each member has the fastest of its searched reactions, by transition-state theory at 250 °C and 10 Pa, so the sort can change along the series. A product can fall back until its by-product leaves, or until a further step uses it up, which is assumed to take a second. An H atom that splits off an arriving molecule on a metal is assumed not to return. The layer is one packing in a small periodic cell, on an ideal slab, and a missing molecule repeats in every cell. A real layer has a range of gaps, and boundaries and dirt, and can spread aside to make room. A co-reactant can also change it, as by hydrolysing a silane's remaining ligands. So these numbers don't say whether a real film grows. No barrier in a layer has been checked against a measurement. Forty cases on layers were searched again, from another seed and with twice the effort. In r²SCAN+rVV10, 76 bound states moved by 0.06 eV on average (5% of the binding), and three were lower by 0.2 to 0.9 eV. 126 reactions' tops moved by 0.15 eV (13% of their mean distance from the gas's level): 12 were lower by 0.2 to 1.3 eV, and 14 higher by 0.2 to 1.0. So the fastest rate at 250 °C moved over a hundredfold on 17 of 75 faces. Both searches share their potentials and their rules for sites, and can miss the same path. These are calculated steps on ideal slabs, and no forecast of whether or where a film grows, even where the methods agree. A rule that we built on such steps called 22 of 50 published cases of selective deposition rightly (44%), where always saying “no selectivity” gets 25."], "members": [{"member": "amorphous SiO₂ with 4.1 OH per nm²", "r²SCAN+rVV10": -1.03, "rev-vdW-DF2": -0.9, "optB88-vdW": -1.34, "HSE06-D3(BJ)": -1.02}, {"member": "bare Ru(0001)", "r²SCAN+rVV10": -1.82, "rev-vdW-DF2": -1.44, "optB88-vdW": -1.54}, {"member": "bare TiN(100)", "r²SCAN+rVV10": -1.19, "rev-vdW-DF2": -0.94, "optB88-vdW": -1.35}], "agreement": {"margin": 0.1, "all methods": {"on_each_member's_sign": {"agree": 3, "disagree": 0}, "on_each_pair's_order": {"agree": 2, "disagree": 0, "too_close_to_tell": 1}}, "rev-vdW-DF2 against r²SCAN+rVV10": {"on_each_member's_sign": {"agree": 3, "disagree": 0}, "on_each_pair's_order": {"agree": 2, "disagree": 0, "too_close_to_tell": 1}, "mean_difference": 0.253, "mean_absolute_difference_as_percent_of_the_mean_size": 18.8, "mean_absolute_difference_in_changes_between_members_as_percent_of_their_mean_size": 31.6}, "optB88-vdW against r²SCAN+rVV10": {"on_each_member's_sign": {"agree": 3, "disagree": 0}, "on_each_pair's_order": {"agree": 2, "disagree": 0, "too_close_to_tell": 1}, "mean_difference": -0.0633, "mean_absolute_difference_as_percent_of_the_mean_size": 18.6, "mean_absolute_difference_in_changes_between_members_as_percent_of_their_mean_size": 74.7}}}, {"quantity": "the energy of the fastest reaction's top on the layer with one molecule missing, from the reactants, in eV", "methods_and_checks": ["Plane-wave PAW DFT on slabs in the DFT code. Learned potentials proposed the structures, r²SCAN+rVV10 converged them, and any other method is a single point on those. Energies have no zero-point terms. Each member has the fastest of its searched reactions, by transition-state theory at 250 °C and 10 Pa, so the sort can change along the series. A product can fall back until its by-product leaves, or until a further step uses it up, which is assumed to take a second. An H atom that splits off an arriving molecule on a metal is assumed not to return. The layer is one packing in a small periodic cell, on an ideal slab, and a missing molecule repeats in every cell. A real layer has a range of gaps, and boundaries and dirt, and can spread aside to make room. A co-reactant can also change it, as by hydrolysing a silane's remaining ligands. So these numbers don't say whether a real film grows. No barrier in a layer has been checked against a measurement. Forty cases on layers were searched again, from another seed and with twice the effort. In r²SCAN+rVV10, 76 bound states moved by 0.06 eV on average (5% of the binding), and three were lower by 0.2 to 0.9 eV. 126 reactions' tops moved by 0.15 eV (13% of their mean distance from the gas's level): 12 were lower by 0.2 to 1.3 eV, and 14 higher by 0.2 to 1.0. So the fastest rate at 250 °C moved over a hundredfold on 17 of 75 faces. Both searches share their potentials and their rules for sites, and can miss the same path. These are calculated steps on ideal slabs, and no forecast of whether or where a film grows, even where the methods agree. A rule that we built on such steps called 22 of 50 published cases of selective deposition rightly (44%), where always saying “no selectivity” gets 25."], "members": [{"member": "amorphous SiO₂ with 4.1 OH per nm²", "note": "O–H* + Ru(PhEt)(Et-chd) → O–Ru(PhEt)(Et-chd·H)*. Its top is a constrained structure, and no saddle.", "r²SCAN+rVV10": 1.27, "rev-vdW-DF2": 1.41, "optB88-vdW": 0.88, "HSE06-D3(BJ)": 1.43}, {"member": "bare Ru(0001)", "note": "Ru(PhEt)(Et-chd) → Ru(PhEt)* + Et-chd*. It's taken to have no barrier, which DFT didn't test."}, {"member": "bare TiN(100)", "note": "Ru(PhEt)(Et-chd) → Ru(PhEt)* + Et-chd*. Its top is a constrained structure, and no saddle.", "r²SCAN+rVV10": 0.0, "rev-vdW-DF2": 0.26, "optB88-vdW": -0.16}], "agreement": {"margin": 0.1, "all methods": {"on_each_member's_sign": {"agree": 1, "disagree": 1}, "on_each_pair's_order": {"agree": 1, "disagree": 0}}, "rev-vdW-DF2 against r²SCAN+rVV10": {"on_each_member's_sign": {"agree": 1, "disagree": 0, "too_close_to_tell": 1}, "on_each_pair's_order": {"agree": 1, "disagree": 0}, "mean_difference": 0.2, "mean_absolute_difference_as_percent_of_the_mean_size": 31.5, "mean_absolute_difference_in_changes_between_members_as_percent_of_their_mean_size": 9.4}, "optB88-vdW against r²SCAN+rVV10": {"on_each_member's_sign": {"agree": 1, "disagree": 0, "too_close_to_tell": 1}, "on_each_pair's_order": {"agree": 1, "disagree": 0}, "mean_difference": -0.275, "mean_absolute_difference_as_percent_of_the_mean_size": 43.3, "mean_absolute_difference_in_changes_between_members_as_percent_of_their_mean_size": 18.1}}}]}